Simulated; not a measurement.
{"property": "how strain changes a point defect's energies", "host": "polar Hf0.5Zr0.5O2 with its cations ordered", "formula": "HfZrO4", "defect": "N on a site of O paired with Ta on a site of Hf", "symbol": "N_O–Ta_Hf", "method": "Plane-wave PAW DFT, in a supercell of 144 sites with one k-point away from Γ, Gaussian smearing of 0.01 eV and no symmetry, at 0 K and without vibrations, dispersion or spin–orbit coupling. Each charge starts from its own lowest site, structure and spin, which a search of many sites, rebonded shapes and random moves had found in r²SCAN and HSE06, without strain and with an older build. HSE06 relaxed the atoms to 0.005 eV/Å without strain, and to 0.01 at each strain of the series. DD-r²SCAN and r²SCAN each moved the atoms again, without strain. Each method has its own lattice and elastic constants, and its cutoff's middle is 510 eV in HSE06, 570 eV in DD-r²SCAN and 570 eV in r²SCAN. DD-r²SCAN is a dielectric-dependent global hybrid on r²SCAN, whose 20.5% of exact exchange is the inverse of r²SCAN's optical permittivity. Each relaxed cell was searched for lower electronic states, with an open shell's net spin held. A strained one starts from the unstrained structure and magnetic order, so another form may come lower under strain. Dipoles come from the stress less the perfect supercell's, averaged over the defect's own symmetry. Charged formation energies have Kumagai and Oba's correction, with r²SCAN's static permittivity and its slope in the strain. Their dipoles take the band edge's own slope, in place of the program's estimated offset.", "known_error": "Against measurements, and as a share of their mean size, HSE06 missed the volumes of 12 dopants in Si, Ge, GaAs and diamond by 20% on average, the pressure shifts of 16 levels in Si, Ge, GaAs and InP by 19%, and the traceless dipoles of 6 defects in Si and diamond by 26%, with every clear sign right. Most of those levels' shifts are largely the band's own. No other host was checked, and so no oxide or nitride.", "definitions": "Strain and stress are positive in tension. The conventional cell's a lies along x and its b in the plane of x and y, and tensors are listed as xx, yy, zz, yz, xz and xy. The elastic dipole is minus the formation energy's slope in the strain, with the atoms' chemical potentials fixed. The relaxation volume is that energy's slope in the pressure, where 1 Å³ is 6.24 meV/GPa. It's the crystal's change of volume at a fixed number of sites. An atom's listed neighbours are only its nearest, and may leave out bonds that are over about a tenth longer. A charged defect's values depend on where its electrons go, and have the Fermi level tied to the valence band's top unless they name the conduction band. Where a strain splits either edge, dipoles and slopes take its mean, while the series takes the highest valence state and the lowest conduction one. Under biaxial strain the crystal is a film on the named plane with a free face, and under uniaxial stress a bar along the named direction with free sides, both by linear elasticity. The values hold only for the printed form and its copies under the host's symmetry. Any form on an unlike site or along an unlike bond wasn't strained, though it can lie close in energy and have slopes of the other sign.", "notes": ["By the search it can also take the charge -5, -4, +2, +3, +4 and +6, at which it wasn't strained.", "All the methods share a supercell and k-point that needn't have the host's symmetry. Where an unpaired electron has nearly equal orbitals to choose from, that can pick one or turn the dipole."], "host_crystal": {"space_group": "Pc", "a_b_c_Å": {"HSE06": [5.256, 5.046, 5.072], "DD-r²SCAN": [5.242, 5.034, 5.059], "r²SCAN": [5.265, 5.051, 5.078]}, "β_in_HSE06_degrees": 90.2, "volume_per_atom_Å3": {"HSE06": 11.21, "DD-r²SCAN": 11.13, "r²SCAN": 11.25}, "bulk_modulus_GPa": {"HSE06": 215, "DD-r²SCAN": 227, "r²SCAN": 214}, "elastic_constants_in_HSE06_GPa": {"C11": 370, "C12": 141, "C13": 105, "C22": 415, "C23": 132, "C25": 3, "C33": 406, "C35": 3, "C44": 95, "C46": -2, "C55": 88, "C66": 130}, "band_gap_eV": {"HSE06": 5.63, "DD-r²SCAN": 6.36, "r²SCAN": 4.47}, "gap_under_pressure_meV_per_GPa": {"HSE06": 10.9, "DD-r²SCAN": 13.5, "r²SCAN": 13.0}, "dipole_to_add_per_unit_charge_for_the_conduction_band_in_HSE06_eV": [-0.3, 3.6, 4.3, 0.0, 0.6, 0.0]}, "states": [{"charge": 0, "net_spin_μB": 0, "structure_in_HSE06": {"point_group_within_0.1_Å": "1", "in_words": "One N has 1 Ta at 1.97 Å, 2 Zr at 2.11 to 2.22 Å and 1 Hf at 2.26 Å, and lies on a site of O, which in the perfect crystal has 4 neighbours at a mean 2.19 Å. One Ta has 1 N at 1.97 Å and 6 O at 1.97 to 2.22 Å, and lies on a site of Hf, which in the perfect crystal has 7 neighbours at a mean 2.15 Å.", "nearest_atoms_Å": ["N 0.48 -0.62 -0.59", "Ta -0.48 0.62 0.59", "O -1.38 2.24 -0.09", "O -1.82 -0.30 1.85", "O 1.18 1.70 -0.04", "O -0.01 1.65 2.36", "Zr -0.82 -1.67 -1.88", "O 0.73 -0.66 1.91", "O -2.10 -0.30 -0.61", "Zr 1.76 0.65 -1.88", "Hf 2.09 -1.66 0.61"]}, "Bader_charges_and_volumes_in_HSE06": "N -1.67 e and 12.3 Å³; Ta +3.01 e and 9.1 Å³; the perfect host's Hf +2.78 e and 9.7 Å³; the perfect host's O -1.38 e and 11.9 Å³; the perfect host's Zr +2.74 e and 9.8 Å³", "elastic_dipole_eV": {"HSE06": [-2.2, -3.1, -2.1, 0.7, -0.1, 0.9], "DD-r²SCAN": [-2.2, -2.9, -1.9, 0.7, 0.0, 1.0], "r²SCAN": [-1.9, -2.6, -1.7, 0.6, 0.0, 0.9]}, "relaxation_volume_Å3": {"HSE06": -1.8, "DD-r²SCAN": -1.6, "r²SCAN": -1.5}, "slopes_of_the_formation_energy": {"meV_per_%_of_biaxial_strain": {"(0 0 1)": {"HSE06": 40, "DD-r²SCAN": 39, "r²SCAN": 35}}, "meV_per_%_of_strain_under_uniaxial_stress": {"[1 0 0]": {"HSE06": 9, "DD-r²SCAN": 10, "r²SCAN": 9}}}}, {"charge": -1, "net_spin_μB": 1, "structure_in_HSE06": {"point_group_within_0.04_Å": "1", "in_words": "One N has 1 Ta at 2.04 Å, 2 Zr at 2.09 to 2.18 Å and 1 Hf at 2.20 Å, and lies on a site of O, which in the perfect crystal has 4 neighbours at a mean 2.19 Å. One Ta has 1 N at 2.04 Å and 6 O at 2.06 to 2.33 Å, and lies on a site of Hf, which in the perfect crystal has 7 neighbours at a mean 2.15 Å. The largest moments, in μB, are 0.66 on Ta.", "nearest_atoms_Å": ["N 0.49 -0.64 -0.62", "Ta -0.48 0.64 0.63", "O -1.44 2.30 -0.12", "O -0.03 1.65 2.37", "Zr -0.85 -1.65 -1.88", "O -1.94 -0.30 1.88", "O 1.14 1.77 -0.16", "Zr 1.71 0.64 -1.90", "Hf 2.04 -1.64 0.58", "O 0.67 -0.75 1.95", "O -2.16 -0.35 -0.65"]}, "Bader_charges_and_volumes_in_HSE06": "N -1.71 e and 12.5 Å³; Ta +2.63 e and 10.5 Å³", "elastic_dipole_eV": {"HSE06": [-1.8, 3.6, 3.2, -0.2, -0.8, 1.8], "DD-r²SCAN": [-1.3, 4.5, 4.1, -0.3, -0.9, 1.8], "r²SCAN": [-1.4, 4.0, 3.6, -0.2, -1.0, 2.0]}, "relaxation_volume_Å3": {"HSE06": 1.0, "DD-r²SCAN": 1.6, "r²SCAN": 1.4}, "relaxation_volume_with_the_Fermi_level_at_the_conduction_band_Å3": {"HSE06": -0.7, "DD-r²SCAN": -0.5, "r²SCAN": -0.7}, "slopes_of_the_formation_energy": {"meV_per_%_of_biaxial_strain": {"(0 0 1)": {"HSE06": 1, "DD-r²SCAN": -7, "r²SCAN": -4}}, "meV_per_%_of_strain_under_uniaxial_stress": {"[1 0 0]": {"HSE06": 34, "DD-r²SCAN": 33, "r²SCAN": 33}}}}, {"charge": -2, "net_spin_μB": 0, "structure_in_HSE06": {"point_group_within_0.1_Å": "1", "in_words": "One N has 1 Ta at 1.98 Å, 2 Zr at 2.15 to 2.20 Å and 1 Hf at 2.20 Å, and lies on a site of O, which in the perfect crystal has 4 neighbours at a mean 2.19 Å. One Ta has 1 N at 1.98 Å and 5 O at 2.06 to 2.23 Å, and lies 0.38 Å from a site of Hf, which in the perfect crystal has 7 neighbours at a mean 2.15 Å. The host's other largest moves are O by 0.47 Å.", "nearest_atoms_Å": ["N 0.35 -0.65 -0.66", "Ta -0.35 0.64 0.67", "O -0.27 1.58 2.50", "O -1.56 2.21 -0.07", "O 0.86 1.92 -0.50", "Zr -1.02 -1.69 -1.93", "O 0.46 -0.92 1.91", "Zr 1.56 0.58 -2.02", "Hf 1.91 -1.67 0.52", "O -2.05 -0.34 1.72"]}, "Bader_charges_and_volumes_in_HSE06": "N -1.74 e and 12.9 Å³; Ta +2.32 e and 12.2 Å³", "elastic_dipole_eV": {"HSE06": [2.4, 9.5, 9.3, 3.6, -1.4, 3.1], "DD-r²SCAN": [2.8, 10.4, 10.2, 3.9, -1.8, 3.0], "r²SCAN": [2.7, 9.9, 9.9, 3.4, -1.4, 3.0]}, "relaxation_volume_Å3": {"HSE06": 5.0, "DD-r²SCAN": 5.4, "r²SCAN": 5.5}, "relaxation_volume_with_the_Fermi_level_at_the_conduction_band_Å3": {"HSE06": 1.5, "DD-r²SCAN": 1.1, "r²SCAN": 1.3}, "slopes_of_the_formation_energy": {"meV_per_%_of_biaxial_strain": {"(0 0 1)": {"HSE06": -64, "DD-r²SCAN": -71, "r²SCAN": -66}}, "meV_per_%_of_strain_under_uniaxial_stress": {"[1 0 0]": {"HSE06": 19, "DD-r²SCAN": 21, "r²SCAN": 20}}}}], "levels": [{"transition": "(0/-1)", "above_the_valence_band_eV": {"HSE06": 5.02, "DD-r²SCAN": 5.39, "r²SCAN": 4.24}, "growth_of_its_distance_from_the_valence_band_meV_per_GPa": {"HSE06": 18, "DD-r²SCAN": 20, "r²SCAN": 18}, "growth_of_its_distance_from_the_conduction_band_meV_per_GPa": {"HSE06": -7, "DD-r²SCAN": -7, "r²SCAN": -5}}, {"transition": "(-1/-2)", "above_the_valence_band_eV": {"HSE06": 5.18, "DD-r²SCAN": 5.68, "r²SCAN": 4.34}, "growth_of_its_distance_from_the_valence_band_meV_per_GPa": {"HSE06": 25, "DD-r²SCAN": 24, "r²SCAN": 25}, "growth_of_its_distance_from_the_conduction_band_meV_per_GPa": {"HSE06": -14, "DD-r²SCAN": -10, "r²SCAN": -12}}], "agreement_of_the_methods": "Each of the defect's volumes and slopes has 3 methods. Of the 13 that aren't close to zero, they agree on every sign, and their range is a median 12% of the largest size. They agree on the order of the charges' volumes.", "series_in_HSE06": {"hydrostatic_pressure": {"volume_change_%": [-1.5, 0.0, 1.5], "pressure_GPa": [3.38, 0.0, -3.06], "band_gap_eV": [5.668, 5.627, 5.598], "charge_0": {"change_in_formation_energy_meV": [-37, 0, 34], "mean_distance_from_N_to_its_1_nearest_Ta_Å": [1.966, 1.966, 1.965], "mean_distance_from_Ta_to_its_1_nearest_N_Å": [1.966, 1.966, 1.965]}, "charge_-1": {"change_in_formation_energy_meV": [24, 0, -21], "mean_distance_from_N_to_its_1_nearest_Ta_Å": [2.036, 2.035, 2.027], "mean_distance_from_Ta_to_its_1_nearest_N_Å": [2.036, 2.035, 2.027]}, "charge_-2": {"change_in_formation_energy_meV": [100, 0, -93], "mean_distance_from_N_to_its_1_nearest_Ta_Å": [1.976, 1.977, 1.976], "mean_distance_from_Ta_to_its_1_nearest_N_Å": [1.976, 1.977, 1.976]}, "(0/-1)_above_the_valence_band_eV": [5.078, 5.018, 4.962], "(-1/-2)_above_the_valence_band_eV": [5.253, 5.176, 5.105]}, "biaxial_strain_on_(0 0 1)": {"strain_%": [-2.0, -1.0, 0.0, 1.0, 2.0], "stress_GPa": [-10.21, -4.89, 0.0, 4.36, 8.01], "volume_change_per_unit_strain": 1.42, "band_gap_eV": [5.648, 5.638, 5.627, 5.625, 5.643], "rise_of_the_valence_top_beyond_its_mean_slope_meV": [0, -1, 0, -4, -19], "charge_0": {"change_in_formation_energy_meV": [-87, -42, 0, 36, 62], "mean_distance_from_N_to_its_1_nearest_Ta_Å": [1.972, 1.969, 1.966, 1.963, 1.957], "mean_distance_from_Ta_to_its_1_nearest_N_Å": [1.972, 1.969, 1.966, 1.963, 1.957]}, "charge_-1": {"change_in_formation_energy_meV": [-18, -4, 0, -6, -33], "mean_distance_from_N_to_its_1_nearest_Ta_Å": [2.044, 2.042, 2.035, 2.019, 1.991], "mean_distance_from_Ta_to_its_1_nearest_N_Å": [2.044, 2.042, 2.035, 2.019, 1.991]}, "charge_-2": {"change_in_formation_energy_meV": [17, 35, 0, -65, -131], "mean_distance_from_N_to_its_1_nearest_Ta_Å": [1.981, 1.977, 1.977, 1.975, 1.972], "mean_distance_from_Ta_to_its_1_nearest_N_Å": [1.981, 1.977, 1.977, 1.975, 1.972]}, "(0/-1)_above_the_valence_band_eV": [5.087, 5.056, 5.018, 4.976, 4.923], "(-1/-2)_above_the_valence_band_eV": [5.212, 5.216, 5.176, 5.117, 5.078]}, "uniaxial_stress_along_[1 0 0]": {"strain_%": [-1.0, 0.0, 1.0], "stress_GPa": [-3.24, 0.0, 2.98], "volume_change_per_unit_strain": 0.55, "band_gap_eV": [5.607, 5.627, 5.648], "charge_0": {"change_in_formation_energy_meV": [-10, 0, 8], "mean_distance_from_N_to_its_1_nearest_Ta_Å": [1.969, 1.966, 1.963], "mean_distance_from_Ta_to_its_1_nearest_N_Å": [1.969, 1.966, 1.963]}, "charge_-1": {"change_in_formation_energy_meV": [-36, 0, 31], "mean_distance_from_N_to_its_1_nearest_Ta_Å": [2.039, 2.035, 2.027], "mean_distance_from_Ta_to_its_1_nearest_N_Å": [2.039, 2.035, 2.027]}, "charge_-2": {"change_in_formation_energy_meV": [-24, 0, 18], "mean_distance_from_N_to_its_1_nearest_Ta_Å": [1.98, 1.977, 1.972], "mean_distance_from_Ta_to_its_1_nearest_N_Å": [1.98, 1.977, 1.972]}, "(0/-1)_above_the_valence_band_eV": [4.993, 5.018, 5.041], "(-1/-2)_above_the_valence_band_eV": [5.188, 5.176, 5.163]}}, "run_times": ["HSE06 relaxation and search for lower states of the perfect supercell, in the DFT code (144 atoms): 38 s on one H100.", "HSE06 relaxation and search for lower states, in the DFT code, 3 runs (144 atoms): 50 to 63 s each on one H100.", "HSE06 relaxations and searches for lower states under strain of the perfect supercell, in the DFT code, 2 runs (144 atoms): 71 to 140 s each on one H200.", "HSE06 relaxations and searches for lower states under strain of the perfect supercell, in the DFT code (144 atoms): 72 s on one H100.", "HSE06 relaxations and searches for lower states under strain, in the DFT code, 3 runs (144 atoms): 331 to 430 s each on one H100.", "DD-r²SCAN relaxation and search for lower states of the perfect supercell, in the DFT code (144 atoms): 51 s on one H100.", "DD-r²SCAN relaxation and search for lower states, in the DFT code, 3 runs (144 atoms): 58 to 92 s each on one H100.", "r²SCAN relaxation and search for lower states of the perfect supercell, in the DFT code (144 atoms): 185 s on 8 vCPUs (AMD EPYC).", "r²SCAN relaxation and search for lower states, in the DFT code, 3 runs (144 atoms): 302 to 880 s each on 8 vCPUs (AMD EPYC 9755)."]}